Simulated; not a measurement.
{"property": "cleavage with guests", "host": "Cu", "host_structure": "fcc", "plane": "(1 0 0)", "guest": "W on Cu sites", "coverage": "3.92 per nm², which is 1 in 4 of the plane's own cells", "series": ["The cleavage of fcc Cu on (1 0 0), with guests on Cu sites, 1 in 4 cells", "The cleavage of fcc Cu on (1 0 0), with W on Cu sites"], "definition": "The guests lie in an ordered sheet at the cut. The work of separation is the energy to part the crystal at a cut, per unit area, and so is the sum of the two new faces' energies. The rigid one moves the two sides apart with no atom relaxed, and the traction is its slope with the opening. The relaxed work's change for each guest is the guest's energy on the new face less that in the crystal, which is the segregation energy in Rice and Wang's theory of embrittlement. A negative one weakens the crystal. The number of guests is fixed, as in a fast fracture, and every cell is neutral. The relaxed work takes them from their lowest form in the crystal to their lowest on a face, and the rigid one parts the crystal as it has relaxed around them. The rigid values are those of one cut. The cut one layer further along, or one that leaves the guests on the other half, can be weaker. Other defects of the same atoms in the crystal, such as an interstitial guest beside a vacancy, weren't searched, and may be lower. The z axis is the plane's normal, so a slab's upper face is (1 0 0).", "method": "r²SCAN in VASP 6.6.1 (a patched build), on 32 sites that are 14.3 Å thick, in a cell of 5.05 × 5.05 Å, with about 12.5 Å of vacuum once they're apart. The learned potential PET-MAD ranked the plane's cuts, of which r²SCAN's lowest was taken, and searched the clean faces for a reconstruction in this cell. It then relaxed the guest from the faces' outermost Cu sites, and from each sort of Cu site in the crystal, in 22 relaxations. r²SCAN relaxed the lowest forms, and every value and structure here is DFT's. In the crystal the plane's lattice and the cell's lean were held, and its height relaxed on the coarser mesh, so the traction at no opening isn't quite zero. Moments were tried with the guest in the crystal and on a face. Proposed forms in which a layer peels off, or a whole dense plane of a clean face slides onto other sites, were left out, since in a metastable crystal they begin another phase. The slab's middle, with 8 of its atoms, was held as in the crystal. The rest was relaxed on 36 k-points, and the energy is on 121 k-points, with Methfessel–Paxton smearing of 0.3 eV and, where its faces differ, a dipole correction. A relaxation had that only if the slab has a gap and its two vacuum levels differ by over 1 eV. The closed cell has the same points in the plane, and its cut was opened by lengthening its third vector, with fewer points along that as it opens, which can move the curve's tail by up to 3% of the work. All values are from plane waves to 600 eV and the PAW datasets Cu_GW and W_sv_GW. Stresses were corrected for the basis's Pulay stress. The clean cells were run without spin. PBEsol, RPBE and r²SCAN+rVV10 repeated the key energies, and the traction at r²SCAN's peak, as single points on its structures, strained to their own lattices, but for r²SCAN+rVV10, which is on r²SCAN's. The other functionals had the starting moments of r²SCAN's magnetic states, and tried no others. Bader's charges are from critic2. Neighbours are listed out to 3.08 Å, or to 1.22 times the nearest one's distance if that is more, and gaps are those on the k-mesh. There is no spin–orbit coupling, zero-point motion or temperature.", "known_errors": "On the cases calculated so far, the main method missed its check against published measurements, most of them taken from abstracts or at second hand: against solutes' measured enthalpies of segregation to elements' surfaces, the sign was right in 63 of 69. The size was off by 85% (0.33 eV) at the median of 30, and typically 1.7 times the measured one, and the order was right in 87% of the pairs whose measurements differ by over 30%. In a few tests, a finer k-mesh, a thicker slab or single points in a second code, our DFT code, moved a guest's change in the relaxed work by about 0.01 eV, or under 1% of its cell's work. A harder search of 9 random cases moved none by over 0.01 eV. Those forms are included, but a face, or a guest on a site, may have a lower one too. The changes in the rigid work and the traction depend far more on the guest's form, and on how it lies to the cut: with N in AlN, two equally low forms give the first as 0.0 and −1.0 eV. ", "doubts": ["Some of these results are doubtful; see the notes after them."], "change_in_the_relaxed_work_eV_per_guest": {"r2SCAN": 0.86, "PBEsol": 0.89, "RPBE": 1.05, "r2SCAN+rVV10": 0.86}, "agreement_on_that_change": "The methods agree on the sign. They span 0.19 eV, or 21% of their mean size.", "change_in_the_relaxed_work_percent": {"r2SCAN": 15.5, "PBEsol": 15.4, "RPBE": 25.0, "r2SCAN+rVV10": 13.2}, "change_in_the_rigid_work_eV_per_guest": {"r2SCAN": 0.93, "PBEsol": 0.96, "RPBE": 1.07, "r2SCAN+rVV10": 0.95}, "change_in_the_peak_traction_percent": {"r2SCAN": 14.4, "PBEsol": 13.9, "RPBE": 18.9, "r2SCAN+rVV10": 13.8}, "agreement_on_the_traction's_change": "The methods agree on the sign. They span 5.1 percentage points, or 33% of their mean size.", "relaxed_work_of_separation_J_per_m2": {"with_guests": {"r2SCAN": 4.02, "PBEsol": 4.2, "RPBE": 3.11, "r2SCAN+rVV10": 4.61}, "clean": {"r2SCAN": 3.48, "PBEsol": 3.64, "RPBE": 2.49, "r2SCAN+rVV10": 4.07}}, "peak_traction_GPa": {"with_guests": {"r2SCAN": 26.9, "PBEsol": 28.4, "RPBE": 21.7, "r2SCAN+rVV10": 28.7}, "clean": {"r2SCAN": 23.5, "PBEsol": 24.9, "RPBE": 18.2, "r2SCAN+rVV10": 25.2}}, "cut": {"bonds_broken_in_the_cell": "16 Cu–Cu of 2.53 Å", "outermost_atoms": "4 Cu on both faces", "gap_between_its_atomic_planes_ang": 1.79}, "perfect_crystal_r2SCAN": {"space_group": "Fm-3m (225)", "conventional_cell_to_which_the_indices_refer": {"a_ang": 3.573}, "atoms": [{"element": "Cu", "neighbours_ang": "12 Cu at 2.527", "bader_charge_e": 0.0}]}, "guest_in_the_crystal_r2SCAN": {"distance_from_the_cut's_middle_ang": 0.93, "neighbours_ang": "4 Cu at 2.527, 8 Cu at 2.596", "bader_charge_e": 0.54, "expansion_along_the_normal_ang": 0.21, "starts_on_the_coarser_mesh": [{"start": "one of the search's", "ended": "as the one given"}], "structure": {"cell_ang": [[5.053, 0.0, 0.0], [0.0, 5.053, 0.0], [0.0, 0.0, 14.504]], "atoms_ang": ["Cu 1.276 1.276 0.959", "Cu 2.527 2.527 2.792", "Cu 3.793 3.793 4.556", "Cu 5.053 5.053 6.346", "Cu 6.314 6.314 8.135", "Cu 7.580 7.580 9.899", "Cu 8.831 8.831 11.732", "Cu 1.276 3.777 0.959", "Cu 2.527 5.053 2.760", "Cu 3.793 6.314 4.556", "Cu 5.053 7.580 6.346", "Cu 6.314 8.847 8.135", "Cu 7.580 10.107 9.931", "Cu 8.831 11.383 11.732", "Cu 10.107 12.634 13.598", "Cu 3.777 1.276 0.959", "Cu 5.053 2.527 2.760", "Cu 6.314 3.793 4.556", "Cu 7.580 5.053 6.346", "Cu 8.847 6.314 8.135", "Cu 10.107 7.580 9.931", "Cu 11.383 8.831 11.732", "Cu 12.634 10.107 13.598", "Cu 3.777 3.777 0.959", "Cu 5.053 5.053 2.748", "Cu 6.314 6.314 4.556", "Cu 7.580 7.580 6.346", "Cu 8.847 8.847 8.135", "Cu 10.107 10.107 9.944", "Cu 11.383 11.383 11.732", "Cu 12.634 12.634 13.598", "W 10.107 10.107 13.598"]}}, "guest_on_a_face_r2SCAN": {"face": "upper", "height_over_the_host's_outermost_atom_ang": 0.11, "neighbours_ang": "4 Cu at 2.535, 4 Cu at 2.619", "bader_charge_e": 0.44, "work_function_eV": {"upper_face": 4.5, "lower_face": 4.54}, "starts_on_the_coarser_mesh": [{"start": "one of the search's", "ended": "as the one given"}], "structure": {"cell_ang": [[5.053, 0.0, 0.0], [0.0, 5.053, 0.0], [0.0, 0.0, 25.0]], "atoms_ang": ["Cu 1.263 1.263 6.295", "Cu 2.527 2.527 8.026", "Cu 3.791 3.791 9.821", "Cu 5.053 5.053 11.610", "Cu 6.317 6.317 13.397", "Cu 7.580 7.580 15.178", "Cu 8.848 8.848 16.986", "Cu 1.263 3.790 6.295", "Cu 2.527 5.053 8.027", "Cu 3.791 6.316 9.821", "Cu 5.053 7.580 11.610", "Cu 6.317 8.843 13.397", "Cu 7.580 10.107 15.187", "Cu 8.848 11.365 16.986", "Cu 10.107 12.633 18.708", "Cu 3.790 1.263 6.295", "Cu 5.053 2.527 8.027", "Cu 6.315 3.791 9.821", "Cu 7.580 5.053 11.610", "Cu 8.843 6.317 13.397", "Cu 10.107 7.580 15.187", "Cu 11.365 8.848 16.986", "Cu 12.633 10.107 18.708", "Cu 3.790 3.790 6.295", "Cu 5.053 5.053 8.022", "Cu 6.315 6.316 9.821", "Cu 7.580 7.580 11.610", "Cu 8.843 8.843 13.397", "Cu 10.107 10.107 15.179", "Cu 11.365 11.365 16.986", "Cu 12.633 12.633 18.801", "W 10.107 10.107 18.907"]}}, "clean_slab_r2SCAN": {"work_function_eV": 4.56, "largest_move_from_the_crystal's_sites_ang": 0.03}, "rigid_opening_with_guests_r2SCAN": {"columns": ["opening_ang", "energy_J_per_m2", "traction_GPa", "largest_moment_muB"], "rows": ["0 | 0.0 | 0.78 | –", "0.25 | 0.292 | 19.9 | –", "0.45 | 0.76 | 25.8 | –", "0.61 | 1.184 | 26.9 | –", "0.65 | 1.292 | 26.8 | –", "0.9 | 1.934 | 24.2 | –", "1.4 | 2.927 | 15.5 | –", "2.2 | 3.709 | 5.59 | 0.96", "apart | 4.099 | – | 1.18"]}, "rigid_opening_clean_r2SCAN": {"columns": ["opening_ang", "energy_J_per_m2", "traction_GPa"], "rows": ["0 | 0.0 | 0.1", "0.25 | 0.249 | 17.7", "0.45 | 0.664 | 22.7", "0.58 | 0.967 | 23.5", "0.65 | 1.13 | 23.3", "0.9 | 1.684 | 20.7", "1.4 | 2.515 | 12.8", "2.2 | 3.167 | 4.8", "apart | 3.513 | –"]}, "notes_on_the_results": {"doubts": ["From either of two starts, a single point for PBEsol's value kept under half the moments of the state that it repeats, so it may be another magnetic state's."]}, "run_times": ["r²SCAN relaxation of the crystal, in VASP (1 atoms): 227 s on 16 vCPUs (AMD EPYC).", "a search of cuts and their faces on the learned potential PET-MAD (8 atoms): 60 s on 16 vCPUs (AMD EPYC).", "r²SCAN relaxation of a slab, in VASP (8 atoms): 139 s on 16 vCPUs (AMD EPYC).", "r²SCAN relaxation of a slab, from a shake, in VASP (8 atoms): 301 s on 16 vCPUs (AMD EPYC).", "a search of faces in a wider cell on the learned potential PET-MAD (32 atoms): 388 s on 16 vCPUs (AMD EPYC).", "r²SCAN relaxation of a slab, in VASP, 2 runs (32 atoms): 767 to 1,235 s each on 32 vCPUs (AMD EPYC).", "r²SCAN relaxation of a slab, from a shake, in VASP (32 atoms): 2,096 s on 32 vCPUs (AMD EPYC).", "a search of a guest's sites on the learned potential PET-MAD (32 atoms): 98 s on 16 vCPUs (Intel Xeon).", "r²SCAN single point of the closed cell, in VASP, 3 runs (32 atoms): 682 to 810 s each on 32 vCPUs (AMD EPYC).", "r²SCAN single point of a slab, in VASP, 4 runs (32 atoms): 613 to 4,708 s each on 32 vCPUs (AMD EPYC, Intel Xeon).", "r²SCAN single point of a partly opened cut, in VASP, 14 runs (32 atoms): 439 to 4,215 s each on 32 vCPUs (AMD EPYC, Intel Xeon).", "PBEsol relaxation of the crystal, in VASP (1 atoms): 38 s on 16 vCPUs (AMD EPYC).", "PBEsol single point of the closed cell, in VASP, 2 runs (32 atoms): 482 to 529 s each on 32 vCPUs (AMD EPYC, Intel Xeon).", "PBEsol single point of a slab, in VASP, 5 runs (32 atoms): 492 to 2,398 s each on 32 vCPUs (AMD EPYC).", "PBEsol single point of a partly opened cut, in VASP, 2 runs (32 atoms): 389 to 432 s each on 32 vCPUs (AMD EPYC).", "RPBE relaxation of the crystal, in VASP (1 atoms): 43 s on 16 vCPUs (AMD EPYC).", "RPBE single point of the closed cell, in VASP, 2 runs (32 atoms): 410 to 1,294 s each on 32 vCPUs (AMD EPYC).", "RPBE single point of a slab, in VASP, 4 runs (32 atoms): 596 to 1,763 s each on 32 vCPUs (AMD EPYC).", "RPBE single point of a partly opened cut, in VASP, 2 runs (32 atoms): 307 to 528 s each on 32 vCPUs (AMD EPYC, Intel Xeon).", "r²SCAN+rVV10 single point of the closed cell, in VASP, 2 runs (32 atoms): 829 to 868 s each on 32 vCPUs (AMD EPYC).", "r²SCAN+rVV10 single point of a slab, in VASP, 4 runs (32 atoms): 971 to 2,695 s each on 32 vCPUs (AMD EPYC, Intel Xeon).", "r²SCAN+rVV10 single point of a partly opened cut, in VASP, 2 runs (32 atoms): 626 to 972 s each on 32 vCPUs (AMD EPYC, Intel Xeon).", "r²SCAN trial of moments, in VASP, 2 runs (32 atoms): 1,124 to 1,780 s each on 32 vCPUs (AMD EPYC, Intel Xeon).", "r²SCAN relaxation of the crystal with its guest, in VASP (32 atoms): 665 s on 32 vCPUs (AMD EPYC)."]}